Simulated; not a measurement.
{"material": "Pca2₁ HfO₂(210) on Cm ScAl₃N₄(010) [wurtzite (11-20)]", "family": "junctions of semiconductors and insulators", "design": {"substrate": "ScAl3N4", "film": "HfO2 Pca2_1", "fit": 1}, "method": "One abrupt interface between two stoichiometric slabs in vacuum, at 0 K, with the film strained to the substrate. Indices are on the axes of each space group's standard setting. Each crystal was relaxed beforehand in r²SCAN+rVV10 in VASP. The learned potential PET-MAD ranked its faces and endings, and with D3 chose the arrangement, and but for magnetic metals and some other magnets set the film's thinning and inner displacements and each slab's far face, which DFT holds as they are. r²SCAN+rVV10 in our DFT code (PAW, 480 eV, dipole correction) relaxed up to 6 Å on each side of the interface, and the same atoms of each slab alone, for up to three pairs of endings. The values are those of the pair with the highest work of separation less the cost of its two cuts, which is the potential's less what the bare slabs gain in DFT. Band edges are those of the unstrained bulk crystals in HSE06, plus any spin–orbit shift from r²SCAN in VASP, lined up by the atoms' potentials in each slab's middle, and followed to the interface along any field there.", "check_against_measurements": {"summary": "The valence offsets were compared with published measurements on 103 pairs, whatever face was measured, and the conduction offsets on 40, many of them derived from measured gaps. They were 0.91 and 0.93 eV off (root mean square). Half of the valence offsets were within 0.38 eV, but 19 missed by over 1 eV, and the worst by 3.9 eV. Sorted afterwards, those with a face that is said to be made neutral by a partly filled plane, or with a warning of a field, did no better than predicting no change, and those with a gap of over 6 eV were about 1.2 eV off. The work and the dipole are unchecked. About a fifth of the library was added after this comparison: most of its magnets, ordered alloys and semimetals, every crystal of over 24 atoms, and those with Pr, Nd or a noble gas.", "properties": {"valence offset": {"bar": "missed, with a mean error in a change of 0.92 eV, against a bar of 0.35 and 1.76 for predicting no change", "least_change_taken_as_resolved": "0.95 eV"}, "conduction offset": {"bar": "missed, with a mean error in a change of 0.70 eV, against a bar of 0.35 and 1.42 for predicting no change", "least_change_taken_as_resolved": "0.95 eV"}}}, "known_limit": "Our DFT code often warns that a k-mesh, which is shifted off Γ, lacks the crystal's symmetry. For 107 bulk crystals with that warning, the HSE06 gaps were within 0.1 eV of VASP's. Its effect on the slabs is untested.", "warnings": ["ScAl₃N₄ is a small ordered cell, which stands for a crystal whose mixed atoms are usually disordered. Its gap and band edges may differ from a random one's by a few tenths of an eV.", "Nothing tests how far the two crystals would react in time, or whether this interface could be grown. Other faces, endings or oxygen contents can give very different values."], "caution": "Some of these results are doubtful; see the notes after them.", "substrate": {"formula": "ScAl3N4", "space_group": "Cm", "lattice_lengths_A": [11.554, 3.202, 5.592], "face": "(010)", "cells_in_the_ending": 1, "outer_planes_before_relaxing": "ScAl₃N₄, ScAl₃N₄ at 1.6 Å", "on_the_relaxed_bare_face": "each element's outermost atom lies at a depth of 0.0 Å for Sc, 0.1 Å for N and 0.4 Å for Al", "hse06_gap_eV": 5.04, "r2scan_rvv10_gap_without_spin_orbit_coupling_eV": 4.23, "spin_orbit_coupling_included": false, "bare_ionisation_energy_eV": 6.02, "bare_electron_affinity_eV": 0.98}, "film": {"formula": "HfO2", "space_group": "Pca2_1", "lattice_lengths_A": [5.223, 5.015, 5.037], "face": "(210)", "cells_in_the_ending": 1, "outer_planes_before_relaxing": "HfO, HfO at 0.3 Å, O₃ at 0.7 Å, O₂ at 1.1 Å", "on_the_relaxed_bare_face": "each element's outermost atom lies at a depth of 0.0 Å for O and 0.7 Å for Hf", "note": "The lattice lengths are the unstrained crystal's, and the bare levels the strained film's.", "hse06_gap_eV": 6.04, "r2scan_rvv10_gap_without_spin_orbit_coupling_eV": 4.95, "spin_orbit_coupling_included": true, "bare_ionisation_energy_eV": 7.78, "bare_electron_affinity_eV": 1.74}, "fit": "2 cells of HfO₂(210) on 2 of ScAl₃N₄(010), with [001] along [101], in 113.1 Å² and 384 atoms; the film is strained by +0.4% and −1.1% in the plane and +0.5% along its normal", "values": {"valence_offset_eV": -1.61, "conduction_offset_eV": -0.61, "work_of_separation_J_per_m2": 2.05, "shortest_distance_across_A": 1.81, "interface_dipole_eV": 0.15, "alignment": "staggered (type II), with the lower conduction edge in HfO₂ and the higher valence edge in ScAl₃N₄"}, "standard_errors": {}, "definitions": {"valence_offset_eV": "The film's valence edge less the substrate's.", "conduction_offset_eV": "The film's conduction edge less the substrate's.", "work_of_separation_J_per_m2": "The energy to part the interface into two relaxed slabs, with the film still strained.", "shortest_distance_across_A": "The shortest distance between an atom of the substrate and one of the film.", "interface_dipole_eV": "How far joining raises the film's levels against the substrate's, from where a common vacuum level puts them."}, "search": ["the learned potential PET-MAD, with D3's dispersion, relaxed 32 placings, and has a work of separation of 2.12 J/m² for this one", "ScAl₃N₄ ends, before relaxing and in one cell of its face, in ScAl₃N₄, ScAl₃N₄ at 1.6 Å", "HfO₂ ends, before relaxing and in one cell of its face, in HfO, HfO at 0.3 Å, O₃ at 0.7 Å, O₂ at 1.1 Å", "ScAl₃N₄'s indices are on its ordered cell's axes, and its (010) is the (11-20) face of its parent wurtzite"], "other_endings": [], "bonding": "shortest distance across 1.81 Å (O–Al, the film's atom first); contacts within 1.17 times their covalent radii and 0.7 Å of both atoms' shortest: O–Al 4.4 per nm² at 1.81–1.90 Å, Hf–N 6.2 per nm² at 2.07–2.88 Å, O–Sc 2.7 per nm² at 2.12–2.25 Å, Hf–Al 0.9 per nm² at 2.76 Å", "structure": {"cell_A": [[0.0, 10.111, 0.0], [-11.184, 0.0, 0.0], [0.0, 0.0, 50.4]], "symbols": "Sc Al Al Al N N N N Sc Al Al Al N N N N Sc Al Al Al N N N N Sc Al Al Al N N N N Sc Al Al Al N N N N Sc Al Al Al N N N N Sc Al Al Al N N N N Sc Al Al Al N N N N Sc Al Al Al N N N N Sc Al Al Al N N N N Sc Al Al Al N N N N Sc Al Al Al N N N N Sc Al Al Al N N N N Sc Al Al Al N N N N Sc Al Al Al N N N N Sc Al Al Al N N N N Sc Al Al Al N N N N Sc Al Al Al N N N N Sc Al Al Al N N N N Sc Al Al Al N N N N Sc Al Al Al N N N N Sc Al Al Al N N N N Sc Al Al Al N N N N Sc Al Al Al N N N N O Hf Hf O O O O O O Hf Hf O O Hf Hf O O O O O O Hf Hf O O Hf Hf O O O O O O Hf Hf O O Hf Hf O O O O O O Hf Hf O O Hf Hf O O O O O O Hf Hf O O Hf Hf O O O O O O Hf Hf O O Hf Hf O O O O O O Hf Hf O O Hf Hf O O O O O O Hf Hf O O Hf Hf O O O O O O Hf Hf O O Hf Hf O O O O O O Hf Hf O O Hf Hf O O O O O O Hf Hf O O Hf Hf O O O O O O Hf Hf O O Hf Hf O O O O O O Hf Hf O O Hf Hf O O O O O O Hf Hf O O Hf Hf O O O O O O Hf Hf O O Hf Hf O O O O O O Hf Hf O", "substrate_atoms": 192, "positions_from_the_learned_potential_A": [[-2.88, 4.99, 6.5], [-1.11, 2.71, 7.08], [-2.58, 0.13, 6.95], [-1.18, 7.66, 6.98], [-0.95, 4.47, 6.78], [-2.73, 1.93, 6.87], [-1.04, 9.41, 6.58], [-2.81, 6.93, 6.86], [-5.57, 10.06, 8.18], [-3.72, 7.6, 8.32], [-5.61, 5.1, 8.27], [-3.76, 2.55, 8.32], [-3.59, 9.51, 8.31], [-5.59, 7.06, 8.33], [-3.86, 4.41, 8.19], [-5.59, 2.03, 8.37], [-2.82, 5.04, 9.85], [-0.91, 2.62, 9.96], [-2.75, 0.04, 9.92], [-0.96, 7.6, 9.95], [-0.82, 4.52, 9.92], [-2.77, 2.01, 9.93], [-1.01, 9.48, 9.85], [-2.81, 7.12, 9.94], [-5.59, 10.11, 11.51], [-3.69, 7.68, 11.51], [-5.56, 5.11, 11.51], [-3.73, 2.54, 11.51], [-3.59, 9.58, 11.51], [-5.55, 7.07, 11.51], [-3.83, 4.41, 11.51], [-5.59, 2.08, 11.51], [-2.79, 5.05, 13.11], [-0.89, 2.63, 13.11], [-2.76, 0.05, 13.11], [-0.93, 7.6, 13.11], [-0.8, 4.53, 13.11], [-2.76, 2.01, 13.11], [-1.04, 9.47, 13.11], [-2.79, 7.13, 13.11], [-5.59, 10.11, 14.71], [-3.69, 7.68, 14.71], [-5.56, 5.11, 14.71], [-3.73, 2.54, 14.71], [-3.59, 9.58, 14.71], [-5.55, 7.07, 14.71], [-3.83, 4.41, 14.71], [-5.59, 2.08, 14.71], [-2.79, 5.05, 16.31], [-0.89, 2.63, 16.31], [-2.76, 0.05, 16.31], [-0.93, 7.6, 16.31], [-0.8, 4.53, 16.31], [-2.76, 2.01, 16.31], [-1.04, 9.47, 16.31], [-2.79, 7.13, 16.31], [-5.59, 10.11, 17.91], [-3.69, 7.68, 17.91], [-5.56, 5.11, 17.91], [-3.73, 2.54, 17.91], [-3.59, 9.58, 17.91], [-5.55, 7.07, 17.91], [-3.83, 4.41, 17.91], [-5.59, 2.08, 17.91], [-2.79, 5.05, 19.52], [-0.89, 2.62, 19.47], [-2.77, 0.06, 19.51], [-0.93, 7.62, 19.5], [-0.8, 4.54, 19.51], [-2.76, 2.03, 19.48], [-1.03, 9.49, 19.56], [-2.78, 7.13, 19.47], [-5.66, 10.07, 21.32], [-3.68, 7.71, 21.01], [-5.57, 5.06, 21.0], [-3.74, 2.55, 21.06], [-3.66, 9.61, 21.09], [-5.54, 7.02, 21.01], [-3.83, 4.43, 21.16], [-5.57, 2.03, 21.07], [-2.74, 5.16, 22.73], [-0.86, 2.63, 22.59], [-2.93, 0.14, 22.76], [-0.88, 7.64, 22.72], [-0.81, 4.52, 22.71], [-2.72, 2.08, 22.61], [-1.2, 9.5, 22.9], [-2.72, 7.18, 22.54], [-5.99, 8.95, 24.74], [-3.58, 7.85, 24.01], [-5.43, 5.13, 23.83], [-3.65, 2.83, 24.06], [-4.06, 9.63, 24.18], [-5.38, 6.96, 24.04], [-3.81, 4.67, 24.43], [-5.32, 2.07, 24.18], [-8.47, 4.99, 6.5], [-6.7, 2.71, 7.08], [-8.17, 0.13, 6.95], [-6.78, 7.66, 6.98], [-6.54, 4.47, 6.78], [-8.33, 1.93, 6.87], [-6.63, 9.41, 6.58], [-8.4, 6.93, 6.86], [-11.16, 10.06, 8.18], [-9.32, 7.6, 8.32], [-0.02, 5.1, 8.27], [-9.35, 2.55, 8.32], [-9.18, 9.51, 8.31], [-11.18, 7.06, 8.33], [-9.46, 4.41, 8.19], [-11.18, 2.03, 8.37], [-8.41, 5.04, 9.85], [-6.5, 2.62, 9.96], [-8.34, 0.04, 9.92], [-6.55, 7.6, 9.95], [-6.41, 4.52, 9.92], [-8.36, 2.01, 9.93], [-6.6, 9.48, 9.85], [-8.4, 7.12, 9.94], [-11.18, 10.11, 11.51], [-9.28, 7.68, 11.51], [-11.15, 5.11, 11.51], [-9.32, 2.54, 11.51], [-9.19, 9.58, 11.51], [-11.14, 7.07, 11.51], [-9.43, 4.41, 11.51], [-11.18, 2.08, 11.51], [-8.39, 5.05, 13.11], [-6.48, 2.63, 13.11], [-8.35, 0.05, 13.11], [-6.53, 7.6, 13.11], [-6.39, 4.53, 13.11], [-8.35, 2.01, 13.11], [-6.63, 9.47, 13.11], [-8.39, 7.13, 13.11], [-11.18, 10.11, 14.71], [-9.28, 7.68, 14.71], [-11.15, 5.11, 14.71], [-9.32, 2.54, 14.71], [-9.19, 9.58, 14.71], [-11.14, 7.07, 14.71], [-9.43, 4.41, 14.71], [-11.18, 2.08, 14.71], [-8.39, 5.05, 16.31], [-6.48, 2.63, 16.31], [-8.35, 0.05, 16.31], [-6.53, 7.6, 16.31], [-6.39, 4.53, 16.31], [-8.35, 2.01, 16.31], [-6.63, 9.47, 16.31], [-8.39, 7.13, 16.31], [-11.18, 10.11, 17.91], [-9.28, 7.68, 17.91], [-11.15, 5.11, 17.91], [-9.32, 2.54, 17.91], [-9.19, 9.58, 17.91], [-11.14, 7.07, 17.91], [-9.43, 4.41, 17.91], [-11.18, 2.08, 17.91], [-8.4, 5.03, 19.55], [-6.49, 2.57, 19.5], [-8.36, 0.03, 19.54], [-6.53, 7.62, 19.47], [-6.42, 4.48, 19.46], [-8.35, 1.99, 19.49], [-6.61, 9.49, 19.58], [-8.38, 7.12, 19.47], [-0.07, 0.0, 21.25], [-9.3, 7.65, 21.03], [-11.14, 5.11, 21.12], [-9.32, 2.48, 21.07], [-9.24, 9.55, 21.14], [-11.15, 7.07, 21.06], [-9.42, 4.35, 21.17], [-11.17, 2.05, 21.0], [-8.47, 4.9, 22.86], [-6.4, 2.5, 22.73], [-8.47, 10.03, 22.83], [-6.56, 7.46, 22.53], [-6.48, 4.43, 22.57], [-8.24, 1.88, 22.64], [-6.79, 9.27, 22.9], [-8.36, 6.94, 22.53], [-0.22, 0.17, 24.52], [-9.32, 7.52, 23.98], [-0.0, 5.12, 24.32], [-9.29, 2.37, 24.07], [-9.48, 9.35, 24.37], [-11.04, 6.93, 24.1], [-9.51, 4.23, 24.52], [-11.03, 1.95, 23.9], [-0.4, 9.71, 43.88], [-10.27, 0.78, 43.06], [-4.62, 8.95, 43.21], [-6.13, 9.98, 43.9], [-3.03, 0.06, 43.09], [-2.92, 2.64, 42.94], [-8.67, 9.73, 42.91], [-8.63, 2.14, 42.83], [-5.36, 2.15, 42.51], [-7.04, 0.95, 42.47], [-1.45, 8.94, 42.36], [-0.2, 2.18, 42.15], [-4.9, 9.73, 41.41], [-3.55, 1.34, 41.5], [-8.93, 8.6, 41.21], [-10.77, 9.81, 41.36], [-7.37, 9.96, 40.77], [-7.28, 2.39, 40.58], [-2.08, 0.02, 40.66], [-2.03, 2.57, 40.47], [-9.7, 1.91, 40.15], [-0.43, 1.29, 40.12], [-5.82, 8.76, 39.81], [-4.64, 1.98, 39.85], [-9.15, 9.46, 39.13], [-8.06, 1.15, 39.07], [-2.26, 8.82, 38.78], [-4.13, 9.54, 38.78], [-0.57, 10.08, 38.47], [-0.49, 2.49, 38.32], [-6.52, 10.07, 38.28], [-6.44, 2.5, 38.14], [-2.88, 1.93, 37.85], [-4.78, 1.22, 37.83], [-10.2, 8.81, 37.52], [-9.09, 1.93, 37.52], [-2.32, 9.5, 36.76], [-1.22, 1.23, 36.75], [-6.65, 8.81, 36.45], [-8.53, 9.52, 36.43], [-4.97, 10.08, 36.14], [-4.89, 2.49, 35.99], [-10.92, 10.07, 35.95], [-10.84, 2.5, 35.81], [-7.28, 1.93, 35.52], [-9.17, 1.22, 35.5], [-3.41, 8.81, 35.2], [-2.31, 1.93, 35.19], [-6.71, 9.5, 34.43], [-5.62, 1.23, 34.42], [-11.05, 8.81, 34.12], [-1.75, 9.52, 34.1], [-9.37, 10.08, 33.81], [-9.29, 2.49, 33.66], [-4.14, 10.07, 33.62], [-4.06, 2.5, 33.48], [-0.49, 1.93, 33.19], [-2.39, 1.22, 33.17], [-7.81, 8.81, 32.87], [-6.7, 1.93, 32.86], [-11.11, 9.5, 32.1], [-10.02, 1.23, 32.09], [-4.26, 8.81, 31.79], [-6.15, 9.52, 31.77], [-2.58, 10.08, 31.48], [-2.51, 2.49, 31.34], [-8.53, 10.07, 31.29], [-8.49, 2.49, 31.14], [-4.9, 1.95, 30.81], [-6.79, 1.24, 30.85], [-1.06, 8.84, 30.57], [-11.08, 1.9, 30.48], [-4.36, 9.55, 29.75], [-3.27, 1.23, 29.72], [-8.62, 8.86, 29.46], [-10.55, 9.49, 29.45], [-7.0, 0.02, 29.09], [-6.94, 2.53, 29.09], [-1.76, 10.05, 28.96], [-1.69, 2.48, 28.87], [-9.37, 2.19, 28.31], [-0.05, 1.13, 28.54], [-5.41, 8.86, 28.11], [-4.1, 2.07, 28.05], [-8.92, 9.7, 27.46], [-7.67, 1.3, 27.38], [-2.1, 8.5, 27.2], [-3.77, 9.66, 27.07], [-0.54, 9.66, 26.53], [-0.33, 2.18, 26.85], [-6.27, 10.06, 26.53], [-6.16, 2.46, 26.7], [-2.88, 2.24, 25.6], [-4.66, 1.23, 25.99], [-10.01, 8.38, 26.41], [-8.74, 1.97, 25.75], [-0.4, 4.65, 43.88], [-10.27, 5.83, 43.06], [-4.62, 3.9, 43.21], [-6.13, 4.93, 43.9], [-3.03, 5.12, 43.09], [-2.92, 7.69, 42.94], [-8.67, 4.67, 42.91], [-8.63, 7.19, 42.83], [-5.36, 7.2, 42.51], [-7.04, 6.01, 42.47], [-1.45, 3.88, 42.36], [-0.2, 7.23, 42.15], [-4.9, 4.68, 41.41], [-3.55, 6.39, 41.5], [-8.93, 3.54, 41.21], [-10.77, 4.75, 41.36], [-7.37, 4.9, 40.77], [-7.28, 7.45, 40.58], [-2.08, 5.08, 40.66], [-2.03, 7.62, 40.47], [-9.7, 6.96, 40.15], [-0.43, 6.35, 40.12], [-5.82, 3.7, 39.81], [-4.64, 7.04, 39.85], [-9.15, 4.4, 39.13], [-8.06, 6.21, 39.07], [-2.26, 3.76, 38.78], [-4.13, 4.49, 38.78], [-0.57, 5.02, 38.47], [-0.49, 7.54, 38.32], [-6.52, 5.02, 38.28], [-6.44, 7.55, 38.14], [-2.88, 6.98, 37.85], [-4.78, 6.28, 37.83], [-10.2, 3.75, 37.52], [-9.09, 6.99, 37.52], [-2.32, 4.45, 36.76], [-1.22, 6.28, 36.75], [-6.65, 3.75, 36.45], [-8.53, 4.47, 36.43], [-4.97, 5.02, 36.14], [-4.89, 7.54, 35.99], [-10.92, 5.02, 35.95], [-10.84, 7.55, 35.81], [-7.28, 6.98, 35.52], [-9.17, 6.28, 35.5], [-3.41, 3.75, 35.2], [-2.31, 6.99, 35.19], [-6.71, 4.45, 34.43], [-5.62, 6.28, 34.42], [-11.05, 3.75, 34.12], [-1.75, 4.47, 34.1], [-9.37, 5.02, 33.81], [-9.29, 7.54, 33.66], [-4.14, 5.02, 33.62], [-4.06, 7.55, 33.48], [-0.49, 6.98, 33.19], [-2.39, 6.28, 33.17], [-7.81, 3.75, 32.87], [-6.7, 6.99, 32.86], [-11.11, 4.45, 32.1], [-10.02, 6.28, 32.09], [-4.26, 3.75, 31.79], [-6.15, 4.47, 31.77], [-2.58, 5.02, 31.48], [-2.51, 7.54, 31.34], [-8.53, 5.02, 31.29], [-8.45, 7.54, 31.1], [-4.9, 7.02, 30.79], [-6.77, 6.28, 30.83], [-1.04, 3.73, 30.54], [-11.05, 7.03, 30.52], [-4.37, 4.48, 29.78], [-3.24, 6.24, 29.77], [-8.61, 3.8, 29.49], [-10.54, 4.45, 29.45], [-7.0, 5.08, 29.11], [-6.9, 7.58, 28.97], [-1.69, 5.01, 28.97], [-1.7, 7.54, 28.96], [-9.35, 7.25, 28.25], [-0.03, 6.26, 28.66], [-5.44, 3.74, 28.14], [-4.04, 7.15, 28.07], [-8.89, 4.72, 27.49], [-7.56, 6.35, 27.32], [-2.05, 3.39, 27.03], [-3.69, 4.59, 27.23], [-0.66, 4.53, 26.0], [-0.38, 7.16, 26.93], [-6.13, 5.05, 26.64], [-5.98, 7.58, 26.54], [-2.89, 7.4, 25.61], [-4.42, 6.15, 26.2], [-9.99, 3.48, 26.4], [-8.57, 7.08, 25.66]], "relaxed_positions_A": [[-2.88, 4.99, 6.5], [-1.11, 2.71, 7.08], [-2.58, 0.13, 6.95], [-1.18, 7.66, 6.98], [-0.95, 4.47, 6.78], [-2.73, 1.93, 6.87], [-1.04, 9.41, 6.58], [-2.81, 6.93, 6.86], [-5.57, 10.06, 8.18], [-3.72, 7.6, 8.32], [-5.61, 5.1, 8.27], [-3.76, 2.55, 8.32], [-3.59, 9.51, 8.31], [-5.59, 7.06, 8.33], [-3.86, 4.41, 8.19], [-5.59, 2.03, 8.37], [-2.82, 5.04, 9.85], [-0.91, 2.62, 9.96], [-2.75, 0.04, 9.92], [-0.96, 7.6, 9.95], [-0.82, 4.52, 9.92], [-2.77, 2.01, 9.93], [-1.01, 9.48, 9.85], [-2.81, 7.12, 9.94], [-5.59, 10.11, 11.51], [-3.69, 7.68, 11.51], [-5.56, 5.11, 11.51], [-3.73, 2.54, 11.51], [-3.59, 9.58, 11.51], [-5.55, 7.07, 11.51], [-3.83, 4.41, 11.51], [-5.59, 2.08, 11.51], [-2.79, 5.05, 13.11], [-0.89, 2.63, 13.11], [-2.76, 0.05, 13.11], [-0.93, 7.6, 13.11], [-0.8, 4.53, 13.11], [-2.76, 2.01, 13.11], [-1.04, 9.47, 13.11], [-2.79, 7.13, 13.11], [-5.59, 10.11, 14.71], [-3.69, 7.68, 14.71], [-5.56, 5.11, 14.71], [-3.73, 2.54, 14.71], [-3.59, 9.58, 14.71], [-5.55, 7.07, 14.71], [-3.83, 4.41, 14.71], [-5.59, 2.08, 14.71], [-2.79, 5.05, 16.31], [-0.89, 2.63, 16.31], [-2.76, 0.05, 16.31], [-0.93, 7.6, 16.31], [-0.8, 4.53, 16.31], [-2.76, 2.01, 16.31], [-1.04, 9.47, 16.31], [-2.79, 7.13, 16.31], [-5.59, 10.11, 17.91], [-3.69, 7.68, 17.91], [-5.56, 5.11, 17.91], [-3.73, 2.54, 17.91], [-3.59, 9.58, 17.91], [-5.55, 7.07, 17.91], [-3.83, 4.41, 17.91], [-5.59, 2.08, 17.91], [-2.79, 5.05, 19.52], [-0.89, 2.62, 19.48], [-2.77, 0.07, 19.52], [-0.93, 7.62, 19.5], [-0.8, 4.54, 19.52], [-2.76, 2.04, 19.49], [-1.03, 9.5, 19.56], [-2.78, 7.12, 19.47], [-5.66, 10.07, 21.33], [-3.68, 7.71, 21.02], [-5.57, 5.07, 21.0], [-3.74, 2.55, 21.06], [-3.66, 9.62, 21.09], [-5.54, 7.03, 21.01], [-3.83, 4.44, 21.17], [-5.57, 2.03, 21.08], [-2.73, 5.16, 22.74], [-0.86, 2.63, 22.59], [-2.94, 0.14, 22.77], [-0.89, 7.64, 22.73], [-0.8, 4.52, 22.72], [-2.72, 2.09, 22.62], [-1.2, 9.5, 22.91], [-2.73, 7.18, 22.57], [-6.02, 8.91, 24.76], [-3.6, 7.86, 24.03], [-5.44, 5.11, 23.84], [-3.65, 2.83, 24.07], [-4.08, 9.63, 24.21], [-5.39, 6.94, 24.06], [-3.8, 4.68, 24.45], [-5.32, 2.1, 24.18], [-8.47, 4.99, 6.5], [-6.7, 2.71, 7.08], [-8.17, 0.13, 6.95], [-6.78, 7.66, 6.98], [-6.54, 4.47, 6.78], [-8.33, 1.93, 6.87], [-6.63, 9.41, 6.58], [-8.4, 6.93, 6.86], [-11.16, 10.06, 8.18], [-9.32, 7.6, 8.32], [-0.02, 5.1, 8.27], [-9.35, 2.55, 8.32], [-9.18, 9.51, 8.31], [-11.18, 7.06, 8.33], [-9.46, 4.41, 8.19], [-11.18, 2.03, 8.37], [-8.41, 5.04, 9.85], [-6.5, 2.62, 9.96], [-8.34, 0.04, 9.92], [-6.55, 7.6, 9.95], [-6.41, 4.52, 9.92], [-8.36, 2.01, 9.93], [-6.6, 9.48, 9.85], [-8.4, 7.12, 9.94], [-11.18, 10.11, 11.51], [-9.28, 7.68, 11.51], [-11.15, 5.11, 11.51], [-9.32, 2.54, 11.51], [-9.19, 9.58, 11.51], [-11.14, 7.07, 11.51], [-9.43, 4.41, 11.51], [-11.18, 2.08, 11.51], [-8.39, 5.05, 13.11], [-6.48, 2.63, 13.11], [-8.35, 0.05, 13.11], [-6.53, 7.6, 13.11], [-6.39, 4.53, 13.11], [-8.35, 2.01, 13.11], [-6.63, 9.47, 13.11], [-8.39, 7.13, 13.11], [-11.18, 10.11, 14.71], [-9.28, 7.68, 14.71], [-11.15, 5.11, 14.71], [-9.32, 2.54, 14.71], [-9.19, 9.58, 14.71], [-11.14, 7.07, 14.71], [-9.43, 4.41, 14.71], [-11.18, 2.08, 14.71], [-8.39, 5.05, 16.31], [-6.48, 2.63, 16.31], [-8.35, 0.05, 16.31], [-6.53, 7.6, 16.31], [-6.39, 4.53, 16.31], [-8.35, 2.01, 16.31], [-6.63, 9.47, 16.31], [-8.39, 7.13, 16.31], [-11.18, 10.11, 17.91], [-9.28, 7.68, 17.91], [-11.15, 5.11, 17.91], [-9.32, 2.54, 17.91], [-9.19, 9.58, 17.91], [-11.14, 7.07, 17.91], [-9.43, 4.41, 17.91], [-11.18, 2.08, 17.91], [-8.4, 5.02, 19.55], [-6.49, 2.57, 19.51], [-8.36, 0.03, 19.54], [-6.53, 7.63, 19.47], [-6.42, 4.49, 19.47], [-8.35, 1.99, 19.5], [-6.61, 9.5, 19.59], [-8.38, 7.11, 19.47], [-0.07, -0.01, 21.25], [-9.3, 7.65, 21.03], [-11.14, 5.12, 21.13], [-9.32, 2.48, 21.08], [-9.24, 9.55, 21.14], [-11.15, 7.09, 21.08], [-9.43, 4.36, 21.18], [-11.17, 2.04, 21.01], [-8.47, 4.89, 22.86], [-6.4, 2.51, 22.73], [-8.47, 10.03, 22.84], [-6.56, 7.45, 22.53], [-6.48, 4.43, 22.57], [-8.25, 1.89, 22.65], [-6.79, 9.26, 22.91], [-8.36, 6.93, 22.54], [-0.24, 0.17, 24.54], [-9.33, 7.52, 23.99], [-0.0, 5.13, 24.33], [-9.31, 2.37, 24.08], [-9.48, 9.36, 24.38], [-11.05, 6.95, 24.13], [-9.51, 4.23, 24.54], [-11.04, 1.95, 23.93], [-0.41, 9.7, 43.88], [-10.28, 0.77, 43.06], [-4.63, 8.94, 43.22], [-6.14, 9.97, 43.9], [-3.05, 0.06, 43.09], [-2.93, 2.63, 42.94], [-8.68, 9.72, 42.91], [-8.65, 2.13, 42.83], [-5.37, 2.14, 42.51], [-7.05, 0.94, 42.47], [-1.46, 8.93, 42.36], [-0.22, 2.17, 42.15], [-4.91, 9.72, 41.41], [-3.56, 1.33, 41.5], [-8.95, 8.59, 41.22], [-10.78, 9.8, 41.36], [-7.38, 9.95, 40.77], [-7.29, 2.38, 40.58], [-2.09, 0.01, 40.66], [-2.04, 2.56, 40.47], [-9.71, 1.9, 40.15], [-0.44, 1.28, 40.12], [-5.83, 8.75, 39.81], [-4.66, 1.98, 39.85], [-9.17, 9.45, 39.13], [-8.08, 1.14, 39.07], [-2.28, 8.81, 38.78], [-4.15, 9.53, 38.78], [-0.58, 10.07, 38.47], [-0.51, 2.48, 38.32], [-6.54, 10.07, 38.28], [-6.46, 2.49, 38.14], [-2.89, 1.92, 37.85], [-4.79, 1.21, 37.83], [-10.21, 8.8, 37.53], [-9.1, 1.92, 37.52], [-2.33, 9.49, 36.76], [-1.24, 1.22, 36.75], [-6.66, 8.8, 36.45], [-8.55, 9.51, 36.43], [-4.98, 10.07, 36.14], [-4.91, 2.48, 35.99], [-10.93, 10.07, 35.95], [-10.86, 2.49, 35.81], [-7.29, 1.92, 35.52], [-9.19, 1.21, 35.5], [-3.43, 8.8, 35.2], [-2.32, 1.92, 35.19], [-6.73, 9.49, 34.43], [-5.64, 1.22, 34.42], [-11.06, 8.8, 34.12], [-1.76, 9.51, 34.1], [-9.38, 10.07, 33.81], [-9.31, 2.48, 33.67], [-4.15, 10.07, 33.62], [-4.07, 2.49, 33.48], [-0.51, 1.92, 33.19], [-2.4, 1.21, 33.17], [-7.83, 8.8, 32.87], [-6.72, 1.92, 32.86], [-11.13, 9.49, 32.1], [-10.04, 1.22, 32.09], [-4.28, 8.8, 31.79], [-6.16, 9.51, 31.77], [-2.6, 10.07, 31.48], [-2.52, 2.48, 31.34], [-8.55, 10.07, 31.3], [-8.51, 2.49, 31.15], [-4.91, 1.93, 30.84], [-6.8, 1.23, 30.84], [-1.08, 8.83, 30.56], [-11.1, 1.87, 30.49], [-4.37, 9.52, 29.76], [-3.28, 1.22, 29.71], [-8.62, 8.85, 29.45], [-10.56, 9.45, 29.44], [-7.0, 0.02, 29.1], [-6.95, 2.53, 29.1], [-1.78, 10.04, 28.98], [-1.7, 2.47, 28.87], [-9.38, 2.16, 28.34], [-0.06, 1.11, 28.53], [-5.41, 8.86, 28.11], [-4.12, 2.06, 28.07], [-8.91, 9.67, 27.47], [-7.68, 1.3, 27.37], [-2.11, 8.49, 27.2], [-3.77, 9.65, 27.1], [-0.55, 9.67, 26.57], [-0.34, 2.17, 26.86], [-6.28, 10.06, 26.53], [-6.17, 2.44, 26.71], [-2.89, 2.23, 25.61], [-4.67, 1.22, 25.94], [-10.01, 8.38, 26.4], [-8.75, 1.95, 25.76], [-0.41, 4.64, 43.88], [-10.28, 5.82, 43.06], [-4.63, 3.89, 43.22], [-6.14, 4.92, 43.9], [-3.05, 5.11, 43.09], [-2.93, 7.68, 42.94], [-8.68, 4.67, 42.91], [-8.65, 7.18, 42.83], [-5.37, 7.19, 42.51], [-7.05, 6.0, 42.47], [-1.46, 3.87, 42.36], [-0.22, 7.22, 42.15], [-4.91, 4.67, 41.41], [-3.56, 6.38, 41.5], [-8.95, 3.53, 41.22], [-10.78, 4.74, 41.36], [-7.38, 4.9, 40.77], [-7.29, 7.44, 40.58], [-2.09, 5.07, 40.66], [-2.04, 7.61, 40.47], [-9.71, 6.95, 40.15], [-0.44, 6.34, 40.12], [-5.83, 3.69, 39.81], [-4.65, 7.03, 39.85], [-9.17, 4.39, 39.13], [-8.08, 6.2, 39.07], [-2.28, 3.75, 38.78], [-4.15, 4.48, 38.78], [-0.58, 5.01, 38.47], [-0.51, 7.53, 38.32], [-6.54, 5.01, 38.28], [-6.46, 7.54, 38.14], [-2.89, 6.98, 37.85], [-4.79, 6.27, 37.83], [-10.21, 3.74, 37.53], [-9.1, 6.98, 37.52], [-2.33, 4.44, 36.76], [-1.24, 6.27, 36.75], [-6.66, 3.74, 36.45], [-8.55, 4.46, 36.43], [-4.98, 5.01, 36.14], [-4.91, 7.53, 35.99], [-10.93, 5.01, 35.95], [-10.86, 7.54, 35.81], [-7.29, 6.98, 35.52], [-9.19, 6.27, 35.5], [-3.43, 3.74, 35.2], [-2.32, 6.98, 35.19], [-6.73, 4.44, 34.43], [-5.64, 6.27, 34.42], [-11.06, 3.74, 34.12], [-1.76, 4.46, 34.1], [-9.38, 5.01, 33.81], [-9.31, 7.53, 33.67], [-4.15, 5.01, 33.62], [-4.07, 7.54, 33.48], [-0.51, 6.98, 33.19], [-2.4, 6.27, 33.17], [-7.83, 3.74, 32.87], [-6.72, 6.98, 32.86], [-11.13, 4.44, 32.1], [-10.04, 6.27, 32.09], [-4.28, 3.74, 31.79], [-6.16, 4.46, 31.77], [-2.6, 5.01, 31.48], [-2.52, 7.53, 31.34], [-8.55, 5.01, 31.3], [-8.47, 7.54, 31.11], [-4.91, 6.99, 30.82], [-6.78, 6.28, 30.82], [-1.05, 3.72, 30.53], [-11.07, 7.0, 30.53], [-4.37, 4.45, 29.79], [-3.25, 6.23, 29.76], [-8.62, 3.8, 29.49], [-10.55, 4.43, 29.43], [-7.0, 5.07, 29.12], [-6.91, 7.58, 28.98], [-1.71, 5.0, 28.98], [-1.71, 7.53, 28.96], [-9.35, 7.22, 28.27], [-0.04, 6.25, 28.66], [-5.45, 3.72, 28.13], [-4.06, 7.14, 28.09], [-8.87, 4.69, 27.5], [-7.57, 6.34, 27.32], [-2.05, 3.39, 27.02], [-3.69, 4.58, 27.24], [-0.66, 4.54, 26.02], [-0.39, 7.17, 26.93], [-6.14, 5.04, 26.65], [-5.99, 7.57, 26.55], [-2.9, 7.4, 25.63], [-4.42, 6.14, 26.2], [-10.0, 3.47, 26.4], [-8.57, 7.08, 25.66]], "largest_force_eV_per_A": 0.015}, "notes_on_the_results": {"warnings": ["The joined cell has rearranged, moving an atom of Sc in ScAl₃N₄ by 1.3 Å, and another search could end elsewhere."]}, "run_times": ["structure search with the learned potential PET-MAD and D3 (384 atoms): 1,550 s on 16 vCPUs (AMD EPYC).", "r²SCAN+rVV10 potentials and edges of a bulk crystal in our DFT code, 2 runs (8 to 12 atoms): 4 to 10 s each on 16 vCPUs (AMD EPYC, Intel Xeon).", "HSE06 band edges of a bulk crystal in our DFT code, 2 runs (8 to 12 atoms): 8 to 11 s each on 16 vCPUs (AMD EPYC).", "r²SCAN+rVV10 relaxation of a slab in our DFT code, 3 runs (192 to 384 atoms): 79 to 1,673 s each on 16 vCPUs (AMD EPYC).", "r²SCAN+rVV10 single point of a slab in our DFT code, 3 runs (192 to 384 atoms): 37 to 604 s each on 16 vCPUs (AMD EPYC, Intel Xeon)."]}